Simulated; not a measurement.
{"material": "Pm-3m CsHgF₃(100) on Fm-3m LuN(100)", "family": "junctions of semiconductors and insulators", "design": {"substrate": "LuN", "film": "CsHgF3", "fit": 1}, "method": "One abrupt interface between two stoichiometric slabs in vacuum, at 0 K, with the film strained to the substrate. Indices are on the axes of each space group's standard setting. Each crystal was relaxed beforehand in r²SCAN+rVV10 in VASP. The learned potential PET-MAD ranked its faces and endings, and with D3 chose the arrangement, and but for magnetic metals and some other magnets set the film's thinning and inner displacements and each slab's far face, which DFT holds as they are. r²SCAN+rVV10 in our DFT code (PAW, 480 eV, dipole correction) relaxed up to 6 Å on each side of the interface, and the same atoms of each slab alone, for up to three pairs of endings. The values are those of the pair with the highest work of separation less the cost of its two cuts, which is the potential's less what the bare slabs gain in DFT. Band edges are those of the unstrained bulk crystals in HSE06, plus any spin–orbit shift from r²SCAN in VASP, lined up by the atoms' potentials in each slab's middle, and followed to the interface along any field there.", "check_against_measurements": {"summary": "The valence offsets were compared with published measurements on 103 pairs, whatever face was measured, and the conduction offsets on 40, many of them derived from measured gaps. They were 0.91 and 0.93 eV off (root mean square). Half of the valence offsets were within 0.38 eV, but 19 missed by over 1 eV, and the worst by 3.9 eV. Sorted afterwards, those with a face that is said to be made neutral by a partly filled plane, or with a warning of a field, did no better than predicting no change, and those with a gap of over 6 eV were about 1.2 eV off. The work and the dipole are unchecked. About a fifth of the library was added after this comparison: most of its magnets, ordered alloys and semimetals, every crystal of over 24 atoms, and those with Pr, Nd or a noble gas.", "properties": {"valence offset": {"bar": "missed, with a mean error in a change of 0.92 eV, against a bar of 0.35 and 1.76 for predicting no change", "least_change_taken_as_resolved": "0.95 eV"}, "conduction offset": {"bar": "missed, with a mean error in a change of 0.70 eV, against a bar of 0.35 and 1.42 for predicting no change", "least_change_taken_as_resolved": "0.95 eV"}}}, "known_limit": "Where our DFT code holds a lanthanide's 4f shell in the core, it uses pslibrary's PAW files with an added f projector. That projector was set by agreement with VASP, so a repeat in VASP isn't wholly independent.", "warnings": ["The 4f electrons of Lu are held in the core, as for a trivalent atom, by pslibrary's PAW files with an added f projector that was set by agreement with VASP.", "Nothing tests how far the two crystals would react in time, or whether this interface could be grown. Other faces, endings or oxygen contents can give very different values."], "caution": "Some of these results are doubtful; see the notes after them.", "substrate": {"formula": "LuN", "space_group": "Fm-3m", "lattice_lengths_A": [4.716, 4.716, 4.716], "face": "(100)", "cells_in_the_ending": 1, "outer_planes_before_relaxing": "LuN, LuN at 2.4 Å", "on_the_relaxed_bare_face": "each element's outermost atom lies at a depth of 0.0 Å for Lu and 0.0 Å for N", "hse06_gap_eV": 1.06, "r2scan_rvv10_gap_without_spin_orbit_coupling_eV": 0.58, "spin_orbit_coupling_included": true, "bare_ionisation_energy_eV": 3.95, "bare_electron_affinity_eV": 2.89}, "film": {"formula": "CsHgF3", "space_group": "Pm-3m", "lattice_lengths_A": [4.573, 4.573, 4.573], "face": "(100)", "cells_in_the_ending": 1, "outer_planes_before_relaxing": "HgF₂, CsF at 2.3 Å", "on_the_relaxed_bare_face": "each element's outermost atom lies at a depth of 0.0 Å for Hg, 0.0 Å for F and 2.2 Å for Cs", "note": "The lattice lengths are the unstrained crystal's, and the bare levels the strained film's.", "hse06_gap_eV": 2.33, "r2scan_rvv10_gap_without_spin_orbit_coupling_eV": 1.19, "spin_orbit_coupling_included": true, "bare_ionisation_energy_eV": 6.95, "bare_electron_affinity_eV": 4.62}, "fit": "1 cell of CsHgF₃(100) on 2 of LuN(100), with [001] along [001], in 22.2 Å² and 65 atoms; the film is strained by +3.1% and +3.1% in the plane and −2.2% along its normal", "values": {"valence_offset_eV": -1.9, "conduction_offset_eV": -0.63, "work_of_separation_J_per_m2": 2.6, "shortest_distance_across_A": 2.17, "interface_dipole_eV": 1.1, "alignment": "staggered (type II), with the lower conduction edge in CsHgF₃ and the higher valence edge in LuN"}, "standard_errors": {"valence_offset_eV": 0.2, "conduction_offset_eV": 0.2, "interface_dipole_eV": 0.2}, "definitions": {"valence_offset_eV": "The film's valence edge less the substrate's.", "conduction_offset_eV": "The film's conduction edge less the substrate's.", "work_of_separation_J_per_m2": "The energy to part the interface into two relaxed slabs, with the film still strained.", "shortest_distance_across_A": "The shortest distance between an atom of the substrate and one of the film.", "interface_dipole_eV": "How far joining raises the film's levels against the substrate's, from where a common vacuum level puts them.", "standard_errors": "Rough allowances for tied endings, a field in a slab, charge in r²SCAN's bands or a semimetal's gap on the k-mesh. They aren't statistical, and leave out the method's own error."}, "search": ["the learned potential PET-MAD, with D3's dispersion, relaxed 32 placings of 2 pairs of endings, and has a work of separation of 2.70 J/m² for this one", "LuN ends, before relaxing and in one cell of its face, in LuN, LuN at 2.4 Å", "CsHgF₃ ends, before relaxing and in one cell of its face, in HgF₂, CsF at 2.3 Å"], "other_endings": [], "bonding": "shortest distance across 2.17 Å (Hg–N, the film's atom first); contacts within 1.17 times their covalent radii and 0.7 Å of both atoms' shortest: Hg–N 4.5 per nm² at 2.17 Å, F–Lu 9.0 per nm² at 2.23 Å", "structure": {"cell_A": [[3.335, 3.335, 0.0], [-3.335, 3.335, 0.0], [0.0, 0.0, 57.6]], "symbols": "Lu N Lu N Lu N Lu N Lu N Lu N Lu N Lu N Lu N Lu N Lu N Lu N Lu N Lu N Lu N Lu N Lu N Lu N Lu N Lu N Cs F Hg F F Cs F Hg F F Cs F Hg F F Cs F Hg F F Cs F Hg F F", "substrate_atoms": 40, "positions_from_the_learned_potential_A": [[-1.67, 5.0, 7.1], [-3.33, 3.34, 7.1], [-3.33, 3.33, 9.4], [1.67, 1.67, 9.38], [1.67, 1.67, 11.74], [-0.0, 3.33, 11.74], [0.0, 0.0, 14.1], [1.67, 1.67, 14.1], [1.67, 1.67, 16.46], [0.0, 0.0, 16.46], [0.0, 0.0, 18.82], [1.67, 1.67, 18.82], [1.67, 1.67, 21.18], [0.0, 0.0, 21.18], [0.0, 0.0, 23.53], [1.67, 1.67, 23.53], [-1.67, 5.0, 25.89], [0.0, 0.0, 25.88], [-3.33, 3.33, 28.26], [1.66, 1.67, 28.11], [-1.67, 1.67, 7.1], [0.0, 3.34, 7.1], [0.0, 3.33, 9.4], [-1.67, 1.67, 9.38], [-1.67, 1.67, 11.74], [3.33, 3.33, 11.74], [0.0, 3.33, 14.1], [-1.67, 1.67, 14.1], [1.67, 5.0, 16.46], [0.0, 3.33, 16.46], [0.0, 3.33, 18.82], [1.67, 5.0, 18.82], [-1.67, 1.67, 21.18], [0.0, 3.33, 21.18], [0.0, 3.33, 23.53], [1.67, 5.0, 23.53], [1.67, 5.0, 25.86], [0.0, 3.34, 25.88], [0.0, 3.33, 28.26], [1.67, 5.0, 28.19], [1.67, 1.68, 50.22], [-1.67, 1.68, 50.5], [-1.67, 1.68, 48.32], [0.0, 0.01, 48.25], [0.01, 3.34, 48.25], [1.67, 1.67, 46.0], [-1.66, 1.67, 46.08], [-1.67, 1.68, 43.84], [0.0, 0.01, 43.84], [0.0, 3.34, 43.84], [1.67, 1.68, 41.61], [-1.67, 1.68, 41.61], [-1.67, 1.68, 39.37], [0.0, 0.01, 39.37], [0.0, 3.34, 39.37], [1.67, 1.68, 37.14], [-1.67, 1.68, 37.14], [-1.67, 1.68, 34.9], [0.0, 0.01, 34.9], [0.0, 3.34, 34.9], [1.66, 1.67, 32.84], [1.67, 4.99, 32.58], [-1.66, 1.67, 30.43], [-3.33, 3.34, 30.48], [-0.0, 3.35, 30.48]], "relaxed_positions_A": [[-1.67, 5.0, 7.1], [-3.33, 3.34, 7.1], [-3.33, 3.33, 9.4], [1.67, 1.67, 9.38], [1.67, 1.67, 11.74], [0.0, 3.33, 11.74], [0.0, 0.0, 14.1], [1.67, 1.67, 14.1], [1.67, 1.67, 16.46], [0.0, 0.0, 16.46], [0.0, 0.0, 18.82], [1.67, 1.67, 18.82], [1.67, 1.67, 21.18], [0.0, 0.0, 21.18], [0.0, 0.0, 23.53], [1.67, 1.67, 23.53], [-1.67, 5.0, 25.9], [0.0, 0.0, 25.89], [-3.33, 3.34, 28.26], [1.67, 1.67, 28.14], [-1.67, 1.67, 7.1], [0.0, 3.34, 7.1], [0.0, 3.33, 9.4], [-1.67, 1.67, 9.38], [-1.67, 1.67, 11.74], [3.33, 3.33, 11.74], [0.0, 3.33, 14.1], [-1.67, 1.67, 14.1], [1.67, 5.0, 16.46], [0.0, 3.33, 16.46], [0.0, 3.33, 18.82], [1.67, 5.0, 18.82], [-1.67, 1.67, 21.18], [0.0, 3.33, 21.18], [0.0, 3.33, 23.53], [1.67, 5.0, 23.53], [1.67, 5.0, 25.86], [0.0, 3.34, 25.89], [0.0, 3.34, 28.26], [1.67, 5.0, 28.19], [1.68, 1.67, 50.09], [-1.67, 1.68, 50.37], [-1.66, 1.67, 48.19], [0.01, 0.01, 48.12], [0.01, 3.34, 48.12], [1.67, 1.67, 45.87], [-1.66, 1.67, 45.95], [-1.66, 1.67, 43.71], [0.0, 0.01, 43.71], [0.0, 3.34, 43.71], [1.67, 1.67, 41.48], [-1.66, 1.67, 41.48], [-1.66, 1.67, 39.24], [0.0, 0.01, 39.24], [0.0, 3.34, 39.24], [1.67, 1.67, 37.01], [-1.66, 1.67, 37.01], [-1.66, 1.67, 34.77], [0.0, 0.01, 34.77], [0.0, 3.34, 34.77], [1.67, 1.67, 32.57], [1.67, 5.0, 32.52], [-1.67, 1.67, 30.36], [-3.33, 3.34, 30.49], [-0.0, 3.34, 30.49]], "largest_force_eV_per_A": 0.071}, "notes_on_the_results": {"warnings": ["The slab of LuN carries a field, by which its levels are put 0.21 eV higher at the interface than in its middle. The values are less sure for that.", "In r²SCAN's narrower gaps the two crystals' bands overlap, so charge that passes between them may make the offsets too small."]}, "run_times": ["structure search with the learned potential PET-MAD and D3 (65 atoms): 121 s on 16 vCPUs (AMD EPYC).", "r²SCAN+rVV10 potentials and edges of a bulk crystal in our DFT code (2 atoms): 7 s on 16 vCPUs (AMD EPYC).", "HSE06 band edges of a bulk crystal in our DFT code (2 atoms): 9 s on 16 vCPUs (AMD EPYC).", "r²SCAN+rVV10 potentials and edges of a bulk crystal in our DFT code (5 atoms): 5 s on 16 vCPUs (AMD EPYC).", "HSE06 band edges of a bulk crystal in our DFT code (5 atoms): 5 s on 16 vCPUs (AMD EPYC).", "r²SCAN+rVV10 relaxation of a slab in our DFT code, 2 runs (40 to 65 atoms): 92 to 1,199 s each on 16 vCPUs (Intel Xeon).", "r²SCAN+rVV10 single point of a slab in our DFT code, 2 runs (40 to 65 atoms): 110 to 653 s each on 16 vCPUs (Intel Xeon).", "r²SCAN+rVV10 relaxation of a slab in our DFT code (25 atoms): 41 s on 16 vCPUs (Intel Xeon).", "r²SCAN+rVV10 single point of a slab in our DFT code (25 atoms): 26 s on 16 vCPUs (Intel Xeon)."]}